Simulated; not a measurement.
{"formula": "Na2SiSe4", "space_group": "C2/m", "property": "relaxed structure and formation energy", "method": {"name": "r²SCAN+rVV10", "program": "dft"}, "notes": ["A learned potential took the relaxation's first steps, and DFT finished it. No distortion of lower symmetry was looked for, except any that an order of spins or orbitals brings, so the crystal may be unstable against one.", "The hull is built from a list of measured and predicted phases of these elements, in the same method. Most of those were relaxed by a learned potential and then loosely by DFT, which in a few left the potential's cell as it was.", "A label such as Na1 counts that element's sites, in the structure's order.", "The formation energy is relative to bcc Na, diamond Si and trigonal Se.", "Our list of phases has no other structure of this formula, so none was compared.", "The gap in r²SCAN+rVV10 is typically 20 to 30% too narrow, by our tests."], "values": {"formation_energy_eV_per_atom": -0.794, "energy_above_hull_meV_per_atom": 68, "cohesive_energy_eV_per_atom": 3.35, "band_gap_eV": 1.19, "gap_is_direct": false, "least_direct_gap_eV": 1.51, "density_g_per_cm3": 3.52, "volume_Å3_per_atom": 26.25, "magnetic_order": "none", "dimensions_of_bonding": 3, "is_polar": false, "nearest_neighbours_Å": {"Si–Se": 2.2, "Na–Se": 2.91}, "neighbours": {"Na1": "7 Se (5 at 2.93 to 3.25 and 2 at 3.67 Å) and 1 Si at 3.32 Å [2 more Se at 3.88 Å]", "Na2": "8 Se at 2.91 to 3.70 Å [1 more Se at 4.02 Å]", "Si": "4 Se (2 at 2.20 and 2 at 2.30 Å) [SiSe₄ tetrahedron, angles 99 to 123°]", "Se1": "1 Si at 2.20 Å and 4 Na (1 at 2.93, 1 at 3.07 and 2 at 3.70 Å)", "Se2": "1 Si at 2.20 Å and 5 Na (3 at 2.91 to 3.09 and 2 at 3.67 Å)", "Se3": "1 Si at 2.30 Å, 1 Se at 2.42 Å (Si–Se–Se 104°) and 3 Na (1 at 3.21, 1 at 3.25 and 1 at 3.38 Å)"}, "lowest_mixture_of_other_formulas": [{"formula": "Na2SiSe3", "space_group": "P2_1/c", "share_of_atoms": 0.857, "formation_energy_eV_per_atom": -1.006, "structure_is_by_analogy": true}, {"formula": "Se", "share_of_atoms": 0.143}], "energy_above_that_mixture_meV_per_atom": 68}, "structure": {"cell": {"a": 12.907, "b": 7.238, "c": 9.018, "beta": 119.25}, "sites": [["Na", "4i", 0.1149, 0, 0.3622], ["Na", "4i", 0.3599, 0, 0.2104], ["Si", "4i", 0.3293, 0, 0.7647], ["Se", "4i", 0.1424, 0, 0.7048], ["Se", "4i", 0.3834, 0, 0.5684], ["Se", "8j", 0.1064, 0.248, 0.0563]], "relaxed_in": "r²SCAN+rVV10", "before_relaxation": {"source": "a guess, made by putting other elements into another crystal's structure, and relaxing or resizing it with learned potentials", "space_group": "C2/m", "cell": {"a": 13.068, "b": 7.319, "c": 8.959, "beta": 119.37}, "sites": [["Na", "4i", 0.1131, 0, 0.3631], ["Na", "4i", 0.3619, 0, 0.2138], ["Si", "4i", 0.3298, 0, 0.7671], ["Se", "4i", 0.1453, 0, 0.7087], ["Se", "4i", 0.3817, 0, 0.568], ["Se", "8j", 0.1048, 0.2506, 0.0518]]}}, "notes_on_the_results": {"notes": ["Through its 7 Se, Na1 shares a face with 1 Na, edges with 7 Na and 3 Si, and corners with 5 Na and 1 Si. Through its 8 Se, Na2 shares a face with 1 Na, edges with 7 Na and 3 Si, and corners with 5 Na and 2 Si. Through its 4 Se, Si shares edges with 6 Na, and corners with 3 Na.", "The relaxed crystal is itself among the listed phases, one built by analogy with a form of Cs₂SiSe₄.", "No moments survive from a start with parallel spins.", "The band gap is indirect, from Γ to the zone-boundary point k = (1, 0, −0.5). The least direct gap lies at a point near k = (0.65, 0, −0.15). Here k is in the reciprocal axes of the conventional cell."], "on_the_method": {"known_error": "On compounds with a large volume per atom in our tests, it missed measured formation enthalpies by 0.06 eV per atom and volumes by 1.7% on average. Its competing phases and elements may have used any of our builds. Put on one zero, their energies agreed within 0.13 meV per atom in nine of ten, but about one magnetic run in fifty ended in another state."}}, "run_times": {"relaxation_and_ground_state": ["The learned potential PET-MAD, first guess at the structure, which DFT may not use (14 atoms): 17 s on 4 vCPUs (AMD EPYC).", "r²SCAN+rVV10 single point (14 atoms, 30 k-points, spin-polarised): 50 s on 4 vCPUs (Intel Xeon).", "r²SCAN+rVV10 single point (14 atoms, 100 k-points): 12 s on 16 vCPUs (Intel Xeon).", "r²SCAN+rVV10 relaxation (14 atoms, 30 k-points, 10 steps): 22 s on 16 vCPUs (Intel Xeon).", "r²SCAN+rVV10 single point with band energies, 3 runs (14 atoms, 30 k-points): from 10 s (bands at 22 k-points) to 21 s (bands at 42 k-points) on 16 vCPUs (Intel Xeon), summing to 47 s.", "Together these used 26 vCPU-minutes."]}}